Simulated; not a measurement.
{"property": "nucleation of a metal on a surface: a small cluster, flat against heaped", "metal": "Sn", "atoms": 6, "substrate": "bare C54-TiSi₂(001)", "series": ["Sn clusters on bare C54-TiSi₂(001), by the number of atoms", "Clusters of 6 atoms on bare C54-TiSi₂(001), by the metal", "Clusters of 6 Sn atoms, by the substrate"], "slab": "The slab was cut from the bulk crystal, with 4 atomic layers. The lowest 2 are held at the bulk's places. Its cell has 96 atoms. This four-layer slab takes a slight (2×1) distortion, which is calculated and not a measured one. This clean face is only metastable. ", "method": "Plane-wave PAW DFT, with a dipole correction, a 3×3 k-mesh and 0.15 eV of Gaussian smearing, from which the energies are extrapolated to none. r²SCAN+rVV10 (cutoff 450 eV) chose the structures. RPBE (420 eV) and PBEsol (420 eV) relaxed those again wherever they give a value, with no wider search. All are on r²SCAN+rVV10's lattice. In the DFT code each final energy had a search for lower electronic states with collinear spins, which doesn't try every magnetic order. There is no spin–orbit, zero-point or thermal term, and no vibrations were calculated. The free atom is in each method's lowest state, which needn't be the real atom's.", "search": "The learned potentials PET-MAD-S v1.6.0 and PET-OMat-S v1.0.0 (with D3) and a third one relaxed 550 random, grown and altered starts, and any that split or came within 4.3 Å of its periodic image was dropped. r²SCAN+rVV10 at 450 eV on a 2×2 k-mesh shifted off Γ began to relax 26 of their low structures, and went on with 8, of which 2 had the full settings. A potential also chose some of the relaxations' steps, but every structure here ends on DFT's own forces (at most 0.06 eV/Å, or 0.08 in the other relaxed methods).", "definitions": "A cluster is heaped if an atom sits on top of others, or stands over 1.2 Å above one and clearly further from the slab, so an upright one counts. Any other is called flat, and can be tilted, puckered or even three-dimensional. Either may be a saddle. One under which a bond of the slab has parted counts apart, as reacted. Reactions, alloying and defects weren't searched for. But for their difference, the energies are of the lower of flat and heaped, and a positive binding is a gain.", "known_errors": "This method missed our own marks against measurements. In r²SCAN+rVV10, dimers' binding on metals had a median error of 47% (0.09 eV; always guessing the measured median gives 34%), too strong in 6 of 14, with the right sign in 10 of 11 changes over 0.1 eV. Lone atoms' binding, nearly all on metals, had a median error of 26% (0.53 eV; always guessing the measured median gives 15%), too strong in 21 of 26, with the right sign in 48 of 62 changes over 0.1 eV. Whether the flat cluster of six is the lower gave the observed wetting in 50 of 59 pairs, and wrongly said 'wets' in 9 and 'does not wet' in 0, while guessing that metals alone are wetted gets 50. No nitride, silica or passivated face was among these. A search of twice the effort from another seed, on 25 random pairs of this sort, ended over 0.1 eV lower for 8 of 129 structures and as much higher for 1 (by at most 1.2 eV, or 11% of that one's binding against free atoms). It found 6 forms that the first hadn't, and missed 3. With a denser mesh (and a metal one layer thicker) or a wider sheet, the binding per atom of 12 clusters of four against free atoms moved by at most 0.09 eV (2%). Heaped less flat moved by at most 0.11 eV (10% of its mean size), but for one case whose new search missed the lowest heap, by 2.0 eV.", "doubts": ["Some of these results are doubtful; see the notes after them."], "energies_eV": {"heaped less flat, for the whole cluster (positive if flat is lower)": {"r²SCAN+rVV10": 1.09, "RPBE": 0.74, "PBEsol": 0.87}, "binding per atom, against lone adatoms": {"r²SCAN+rVV10": -0.11, "RPBE": -0.08, "PBEsol": -0.04}, "binding of the last atom, against a lone adatom": {"r²SCAN+rVV10": -0.01, "RPBE": -0.05, "PBEsol": 0.05}, "binding per atom, against free atoms": {"r²SCAN+rVV10": 4.0, "RPBE": 3.25, "PBEsol": 4.16}, "binding against two clusters, of 4 and 2 atoms": {"r²SCAN+rVV10": 0.03, "RPBE": 0.03, "PBEsol": 0.08}, "binding against two clusters, of 3 and 3 atoms": {"r²SCAN+rVV10": 0.22, "RPBE": 0.22, "PBEsol": 0.28}}, "agreement_on_the_sign": {"heaped less flat, for the whole cluster (positive if flat is lower)": "all 3 methods agree", "binding per atom, against lone adatoms": "too close to tell, as a value is within 0.04 eV of zero"}, "structures_in_r²SCAN+rVV10": {"surface_cell_ang": [[12.55, 0.0], [-1.76, 12.49]], "flat": {"shape": "planar", "raised_atoms": 0, "distances_between_neighbours_ang": [2.98, 3.11, 3.17, 3.24, 3.3], "each_atom's_nearest_in_the_slab_ang": ["Si 2.62, Si 2.62", "Ti 2.89, Si 2.95, Si 3.03", "Si 2.63, Si 2.71, Ti 2.98", "Si 2.60, Si 2.72", "Si 2.61, Si 2.62", "Si 2.60, Si 2.65"], "heights_over_the_clean_slab's_highest_atom_but_H_ang": [2.11, 2.48, 2.12, 2.15, 2.05, 2.12], "largest_move_of_a_slab_atom_but_H_ang": 0.36, "bader_charge_e": -0.27, "atoms'_Hirshfeld_moments_muB": [0.0, 0.0, 0.0, 0.0, 0.0, 0.0], "moment_of_the_cell_muB": 0.0, "work_function_eV": 4.33, "binding_within_the_cluster_lifted_off_and_frozen_eV": 8.99, "binding_of_that_frozen_cluster_to_the_slab_eV": 15.01, "distance_to_its_periodic_image_ang": 6.1, "atoms_from_its_middle_ang": ["Sn 2.21 3.44 -0.06", "Sn 0.56 0.67 0.31", "Sn -0.59 -2.26 -0.05", "Sn -3.46 -3.10 -0.02", "Sn 3.59 -0.58 -0.12", "Sn -2.31 1.82 -0.05"], "nearest_slab_atoms_ang": ["Si -4.67 -2.61 -2.26", "Si -3.64 1.87 -2.28", "Si 4.62 0.65 -2.18", "Si 2.48 -1.64 -2.24", "Si 3.72 3.13 -2.17", "Si 0.72 3.64 -2.21", "Si 0.10 -0.94 -2.21", "Si -0.74 1.59 -2.18", "Si -1.87 -3.30 -2.21", "Ti 1.90 1.08 -2.22", "Ti 0.83 -3.70 -2.25", "Ti 5.21 -2.08 -2.24", "Ti -3.72 -5.23 -2.24", "Ti -1.93 4.07 -2.20", "Ti 2.64 5.68 -2.21", "Ti -2.71 -0.58 -2.14"]}, "heaped": {"shape": "three-dimensional", "raised_atoms": 1, "distances_between_neighbours_ang": [2.95, 2.99, 2.99, 3.02, 3.03, 3.1, 3.24, 3.28, 3.4], "each_atom's_nearest_in_the_slab_ang": ["Si 2.75, Si 2.79, Ti 2.91", "Si 2.70, Si 2.87, Ti 3.09", "Si 2.65, Si 2.75, Ti 2.95", "Si 2.81, Si 2.85, Ti 3.00", "Ti 3.30", "Si 2.77, Si 2.77, Ti 2.93"], "heights_over_the_clean_slab's_highest_atom_but_H_ang": [2.25, 2.29, 2.14, 2.37, 3.45, 2.2], "largest_move_of_a_slab_atom_but_H_ang": 0.35, "bader_charge_e": -0.32, "atoms'_Hirshfeld_moments_muB": [0.0, 0.0, 0.0, 0.0, 0.0, 0.0], "moment_of_the_cell_muB": 0.0, "work_function_eV": 4.16, "binding_within_the_cluster_lifted_off_and_frozen_eV": 13.04, "binding_of_that_frozen_cluster_to_the_slab_eV": 9.88, "distance_to_its_periodic_image_ang": 7.2, "atoms_from_its_middle_ang": ["Sn 1.00 2.71 -0.20", "Sn 2.97 0.47 -0.15", "Sn -0.01 -3.06 -0.31", "Sn -2.56 -1.32 -0.08", "Sn 0.40 -0.41 1.00", "Sn -1.81 1.61 -0.25"], "nearest_slab_atoms_ang": ["Si 1.48 -2.84 -2.49", "Si 3.13 -0.89 -2.48", "Si -1.62 -2.50 -2.45", "Si 2.33 2.00 -2.50", "Si -2.62 0.20 -2.49", "Si -0.45 2.33 -2.55", "Ti 1.28 4.48 -2.50", "Ti -3.22 2.83 -2.52", "Ti -0.55 -4.96 -2.50", "Ti -4.23 -1.85 -2.51", "Ti 4.84 1.31 -2.47", "Ti 0.42 -0.26 -2.30"]}}, "lone_adatom": {"binding_against_the_free_atom_eV": {"r²SCAN+rVV10": 4.11, "RPBE": 3.32, "PBEsol": 4.2}, "in_r²SCAN+rVV10": {"each_atom's_nearest_in_the_slab_ang": ["Si 2.59, Si 2.59"], "heights_over_the_clean_slab's_highest_atom_but_H_ang": [2.07], "largest_move_of_a_slab_atom_but_H_ang": 0.22, "bader_charge_e": -0.18, "atoms'_Hirshfeld_moments_muB": [0.0], "moment_of_the_cell_muB": 0.0, "work_function_eV": 4.07}}, "free_atom's_unpaired_electrons": {"r²SCAN+rVV10": 2.0, "RPBE": 2.0, "PBEsol": 2.0}, "clean_slab_in_r²SCAN+rVV10": {"work_function_eV": 3.84}, "other_runs": "Those of the lone adatom, the clean slab and the other references are in this pair's record of two atoms, and each smaller cluster's in its own.", "notes_on_the_results": {"doubts": ["With 3 and 5 Sn a reacted structure lies lower in r²SCAN+rVV10, so the intact ones that the energies use are only metastable.", "The program questioned the state or energy of the free atom in PBEsol (fractionally_occupied_shell)."]}, "run_times": ["relaxations with a learned potential, and not DFT, 5 runs (102 atoms): 1 to 38 s each on one shared H100.", "search for a cluster's structures on the learned potential PET-MAD-S v1.6.0 (102 atoms): 473 s on 8 vCPUs (Intel Xeon).", "search for a cluster's structures on the learned potential PET-OMat-S v1.0.0 (102 atoms): 281 s on 8 vCPUs (Intel Xeon).", "r²SCAN+rVV10 points of a first look at a cluster, in the DFT code, 8 runs (102 atoms): 10 to 12 s each on one H100.", "r²SCAN+rVV10 points of a first look at a cluster (first steps chosen on PET-MAD-S v1.6.0, corrected to them), in the DFT code, 10 runs (102 atoms): 19 to 28 s each on one H100.", "r²SCAN+rVV10 points of a first look at a cluster (first steps chosen on PET-OMat-S v1.0.0, corrected to them), in the DFT code, 8 runs (102 atoms): 17 to 21 s each on one H100.", "r²SCAN+rVV10 points that relax a cluster (first steps chosen on PET-MAD-S v1.6.0, corrected to them), in the DFT code, 4 runs (102 atoms): 18 to 39 s each on one H100.", "r²SCAN+rVV10 points that relax a cluster (first steps chosen on PET-OMat-S v1.0.0, corrected to them), in the DFT code, 2 runs (102 atoms): 16 to 20 s each on one H100.", "r²SCAN+rVV10 points that relax a cluster, with the search for lower states (first steps chosen on PET-MAD-S v1.6.0, corrected to them), in the DFT code (102 atoms): 66 s on one H100.", "r²SCAN+rVV10 points that relax a cluster, with the search for lower states (first steps chosen on PET-OMat-S v1.0.0, corrected to them), in the DFT code (102 atoms): 56 s on one H100.", "RPBE points that relax a cluster, with the search for lower states (first steps chosen on PET-MAD-S v1.6.0, corrected to them), in the DFT code (102 atoms): 61 s on one H100.", "PBEsol points that relax a cluster, with the search for lower states (first steps chosen on PET-MAD-S v1.6.0, corrected to them), in the DFT code (102 atoms): 31 s on one H100.", "r²SCAN+rVV10 single points of a cluster lifted off its slab, with the search for lower states, in the DFT code, 2 runs (6 atoms): 13 to 16 s each on one H100.", "RPBE points that relax a cluster, with the search for lower states (first steps chosen on PET-OMat-S v1.0.0, corrected to them), in the DFT code (102 atoms): 32 s on one H100.", "PBEsol points that relax a cluster, with the search for lower states (first steps chosen on PET-OMat-S v1.0.0, corrected to them), in the DFT code (102 atoms): 28 s on one H100."]}